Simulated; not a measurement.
{"reaction": "Zr(N(CH3)2)4 + cyclo[NHSiH2NHSiH2] → Zr(cyclo[NSiH2NHSiH2])(N(CH3)2)3 + HN(CH3)2", "site": "cyclo[NHSiH2NHSiH2] stands for a silazane ring of two Si. The surface is silicon nitride.", "what": "Exchange. It breaks Zr–N and H–N, and makes Zr–N and H–N.", "about": "In area-selective deposition, unwanted growth often starts at a few sites or flaws of the surface that should stay bare. This is one first reaction at such a site, of a precursor, a fragment of one, an inhibitor, a co-reactant or a by-product. The second reactant is a small molecule that stands for one site of a surface, and its other groups only cap the bonds that would go on into the solid. It's free in the gas, so it lacks the solid's stiffness, crowding and neighbouring sites, and a cap that bends round and binds can set a value or a trend. Each molecule is taken as a monomer, though some dimerise, as many of Al's do. The entropies and rates are those of two free molecules, so they don't give a chance of sticking to a surface. The reaction was listed by rule, so the same pair may react faster in another way, and its molecules may never have been made. A complex may be held by a cap, and needn't be the lowest. Formulas show which atoms were joined at the start, and no multiple bonds.", "method": {"program": "PySCF 2.15.1, in Gaussian basis sets with density fitting. Elements beyond Kr have scalar-relativistic core potentials, and lighter ones no relativity.", "search": "The learned potential OrbMol-v2 searched each molecule's shapes, conformers and spins. It sought the path from random guesses with the bonds half made, and by drawing the free molecules together, and followed each saddle down on both sides. Isomers of one complex are taken to interconvert freely.", "structures": "The lowest few forms of each molecule and the lowest path's saddles were relaxed in ωB97X-D3(BJ), in def2-TZVP with def2-SVP on C and H. So were that path's intermediates, and the reactants' complex and the deepest one where the potential binds them by over 34 kJ/mol, in one whole spin. That functional also gave the harmonic vibrations (by finite differences), the dipoles, the Mayer bond orders and the Hirshfeld charges, whose free atoms are spherical, spin-restricted Hartree–Fock ones.", "energies": "Single points on those structures in def2-TZVPD, with no counterpoise correction. ωB97M-V is the main method, and each molecule has the spin that is lowest in it. Open shells are unrestricted, and so is a singlet saddle, pair's complex or molecule with a partly filled d shell, where ωB97X-D3(BJ) finds that lower. Those states were tested for stability only in that functional, from which the others start. The d⁰ molecules of Cr, Ru and Os were tested too, unless a doubt says otherwise, but are taken as open shells only where all four functionals prefer that by 8 kJ/mol or more, since exact exchange favours it. Other singlet molecules are restricted and untested. r²SCAN has no exact exchange, and usually puts barriers too low. Spin–orbit coupling is left out, but for the levels of free O, OH and halogen atoms, which are from separate first-order PBE0 runs in our DFT code.", "thermal_terms": "Ideal gases at 1 bar, of rigid rotors with unscaled harmonic vibrations, each in one conformer. The entropy of modes under about 100 cm⁻¹ is damped by Grimme's formula. All the methods share these terms.", "rates": "Transition-state theory from the free reactants over each saddle, with Eckart's tunnelling. That is in series with their meeting, as hard spheres 5 Å across, and with the products' parting, by detailed balance with such a meeting (or for a single product, with its falling apart at kT/h). They're forward rates, in the limit of high pressure, with any complex in a steady state. An error of 10 kJ/mol changes one eightfold at 300 °C. The shared entropies' error can be tenfold too, and isn't in the spread."}, "known_errors": ["Against measurements on small molecules, ωB97M-V missed three of our five marks. Its reaction enthalpies are off by 7 kJ/mol on average (8%) in 27 cases with no transition metal, which passed, and by 20 (24%) in 14 with one, which missed. Its 16 rates of abstraction are off threefold on average, which passed. Its 12 other rates are off twentyfold, and their changes between like cases by 106%, which missed. The worst are its only two of transition metals: Ti(NMe2)4 with NH3 is ten million times too slow, for no known reason, and Fe(CO)4 with H2, which changes spin, 20,000 times too fast. Its 20 activation energies are off by 7 kJ/mol (42%), which missed. In that order CCSD(T), which lacks that Ti case, is off by 6%, 16%, elevenfold, eightfold and 21%. Four more cases have no calculated rate. Nearly all the rates are of silanes and germanes, and none is of Mo, W, Ru, Rh or Ir, nor of an exchange between centres, a silylation, an addition to an oxo or a transfer of O.", "In 47 random cases with a rate, most of them small, a separate search from other random starts gave one over ten times higher in 1 (2%), by 300,000 times, and over ten times lower in 2.", "DFT refines only the potential's lowest saddle for a stage, unless that fails. ", "No site's model was checked against a measurement on a surface. So a small difference between two sites may be chance."], "molecules": {"Zr(N(CH3)2)4": {"spin": "singlet", "reacting_bonds": ["Zr–N 2.05 Å, order 0.90"], "charges_e": ["Zr +0.67"], "dipole_D": 0.02, "symmetry_number": 2}, "cyclo[NHSiH2NHSiH2]": {"spin": "singlet", "reacting_bonds": ["H–N 1.00 Å, order 0.96"], "dipole_D": 0.0, "symmetry_number": 4}, "Zr(cyclo[NSiH2NHSiH2])(N(CH3)2)3": {"spin": "singlet", "reacting_bonds": ["Zr–N 2.07 Å, order 0.83"], "charges_e": ["Zr +0.69"], "dipole_D": 0.96, "symmetry_number": 1}, "HN(CH3)2": {"spin": "singlet", "reacting_bonds": ["H–N 1.01 Å, order 0.98"], "dipole_D": 1.07, "symmetry_number": 1}}, "reaction_enthalpy_at_298_K_kJ_mol": {"ωB97M-V": -31.6, "PW6B95-D3(BJ)": -35.0, "PBE0-D3(BJ)": -32.6, "r²SCAN-D4": -29.6, "range": "5.4 kJ/mol, 17% of their mean size", "signs": "agree"}, "of_which_zero_point_kJ_mol": 6.0, "reaction_entropy_at_298_K_J_mol_K": 4.7, "ωB97M-V_reaction_free_energy_at_1_bar_kJ_mol": {"100 °C": -33.3, "200 °C": -33.7, "300 °C": -33.9, "400 °C": -34.1}, "paths": [{"whole_spin": "singlet", "tries": 224, "path": "The lowest found. A lower one may exist.", "stages": [{"saddle_between": "the reactants' complex and the products' complex, by descents on the potential, whose saddle is like this one", "imaginary_mode_cm-1": "1132i", "enthalpy_over_the_free_reactants_at_298_K_kJ_mol": {"ωB97M-V": -8.7, "PW6B95-D3(BJ)": -7.5, "PBE0-D3(BJ)": -15.9, "r²SCAN-D4": -11.7, "range": "8.4 kJ/mol, 77% of their mean size", "signs": "agree"}, "of_which_zero_point_kJ_mol": -0.3, "entropy_at_298_K_J_mol_K": -198.1, "parting": ["Zr–N 2.24 Å, order 0.57", "H–N 1.22 Å, order 0.50"], "forming": ["Zr–N 2.36 Å, order 0.40", "H–N 1.39 Å, order 0.35"], "charge_on_the_first_reactants_atoms_e": 0.12, "structure_Å": "Zr 0.00 0.00 0.00; C -0.35 2.03 2.45; H -0.85 1.11 2.83; H 0.19 2.49 3.30; H -1.15 2.73 2.15; N 0.54 1.70 1.35; C 1.26 2.86 0.85; H 1.87 3.33 1.64; H 0.57 3.63 0.45; H 1.94 2.57 0.04; C -1.56 2.44 -1.10; H -1.11 3.40 -1.45; H -2.56 2.37 -1.56; H -1.70 2.53 -0.01; N -0.73 1.30 -1.42; C -0.56 1.17 -2.86; H 0.05 0.28 -3.09; H -1.53 1.06 -3.38; H -0.05 2.05 -3.30; C 2.54 -0.22 -1.62; H 3.49 -0.76 -1.49; H 2.63 0.73 -1.07; H 2.44 0.04 -2.70; N 1.40 -0.98 -1.14; C 1.23 -2.24 -1.83; H 0.35 -2.77 -1.43; H 2.11 -2.90 -1.72; H 1.07 -2.09 -2.92; C -1.54 -2.41 1.05; H -0.48 -2.65 1.23; H -2.06 -2.43 2.03; H -1.96 -3.22 0.42; N -1.66 -1.11 0.40; C -3.04 -0.79 0.08; H -3.10 0.18 -0.43; H -3.67 -0.75 0.99; H -3.49 -1.55 -0.60; N 2.50 -2.26 3.22; H 2.89 -3.05 3.70; Si 1.21 -1.17 3.58; H 1.51 -0.07 4.54; H -0.05 -1.82 4.05; N 1.21 -0.65 1.92; H 1.20 0.56 1.78; Si 2.44 -1.83 1.53; H 3.69 -1.27 0.96; H 2.03 -3.00 0.71"}], "lowest_complexes_found": [{"what": "the products' complex", "enthalpy_over_the_free_reactants_at_298_K_kJ_mol": {"ωB97M-V": -97.9, "PW6B95-D3(BJ)": -99.0, "PBE0-D3(BJ)": -96.8, "r²SCAN-D4": -88.0, "range": "11.0 kJ/mol, 12% of their mean size", "signs": "agree"}, "entropy_at_298_K_J_mol_K": -206.9, "parting": ["Zr–N 2.42 Å, order 0.33", "H–N 2.83 Å, order 0.00"], "forming": ["Zr–N 2.02 Å, order 1.01", "H–N 1.02 Å, order 0.93"], "other_bonds_between_the_two": ["Zr–Si 2.97 Å, order 0.16", "N–Si 2.10 Å, order 0.47"], "charge_on_the_first_reactants_atoms_e": 0.41}, {"what": "the reactants' complex", "enthalpy_over_the_free_reactants_at_298_K_kJ_mol": {"ωB97M-V": -78.2, "PW6B95-D3(BJ)": -85.6, "PBE0-D3(BJ)": -76.6, "r²SCAN-D4": -68.8, "range": "16.8 kJ/mol, 22% of their mean size", "signs": "agree"}, "entropy_at_298_K_J_mol_K": -219.3, "parting": ["Zr–N 2.30 Å, order 0.40", "H–N 1.01 Å, order 0.91"], "forming": ["Zr–N 2.45 Å, order 0.32", "H–N 2.72 Å, order 0.00"], "other_bonds_between_the_two": ["Zr–Si 2.86 Å, order 0.19", "Zr–H 2.38 Å, order 0.17", "N–Si 1.96 Å, order 0.69"], "charge_on_the_first_reactants_atoms_e": 0.08}]}], "rates": {"°C": [100, 200, 300, 400], "log10_rate_constant_cm3_per_molecule_and_s": {"ωB97M-V": [-15.5, -15.5, -15.5, -15.5], "PW6B95-D3(BJ)": [-15.7, -15.7, -15.6, -15.6], "PBE0-D3(BJ)": [-14.5, -14.7, -14.9, -14.9], "r²SCAN-D4": [-15.1, -15.2, -15.2, -15.2], "range": [1.2, 1.0, 0.7, 0.7]}, "ωB97M-V_log10_chance_per_collision": [-5.9, -6.0, -6.0, -6.0], "ωB97M-V_limited_at_300_°C_by": "a saddle", "ωB97M-V_tunnelling_factor_at_the_highest_saddle": [1.0, 1.0, 1.0, 1.0]}, "doubts": ["Some of these results are doubtful; see the notes after them."], "notes_on_the_results": {"doubts": ["cyclo[NHSiH2NHSiH2] has an imaginary mode, of 164i cm⁻¹, which is counted as real. A lower structure may lie near.", "Its highest saddle lies below the free reactants in electronic energy, where transition-state theory overstates the rate. No barrier was sought on the way into the complex before it."]}, "run_times": ["search over shapes, conformers and spins, with the learned potential OrbMol-v2, 2 runs (37 atoms): 139 to 177 s each on 16 vCPUs (AMD EPYC, Intel Xeon).", "ωB97X-D3(BJ) relaxations and vibrations, and single points in four functionals, in PySCF (37 atoms): 5,723 s on 16 vCPUs (AMD EPYC).", "search over shapes, conformers and spins, with the learned potential OrbMol-v2, 2 runs (10 atoms): 25 to 28 s each on 4 vCPUs (AMD EPYC).", "ωB97X-D3(BJ) relaxations and vibrations, and single points in four functionals, in PySCF (10 atoms): 187 s on 8 vCPUs (AMD EPYC).", "ωB97X-D3(BJ) relaxations and vibrations, and single points in four functionals, in PySCF (37 atoms): 5,246 s on 32 vCPUs (AMD EPYC).", "ωB97X-D3(BJ) relaxations and vibrations, and single points in four functionals, in PySCF (10 atoms): 95 s on 4 vCPUs (AMD EPYC).", "search for a reaction's path, with the learned potential OrbMol-v2 (47 atoms): 2,323 s on 16 vCPUs (Intel Xeon).", "ωB97X-D3(BJ) saddle search and vibrations, and single points in four functionals, in PySCF (47 atoms): 13,929 s on 32 vCPUs (AMD EPYC).", "ωB97X-D3(BJ) relaxation of a complex, its vibrations, and single points in four functionals, in PySCF, 2 runs (47 atoms): 14,766 to 18,167 s each on 32 vCPUs (AMD EPYC).", "search for a reaction's path, with the learned potential OrbMol-v2 (47 atoms): 1,517 s on 32 vCPUs (Intel Xeon)."]}